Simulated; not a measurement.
{"material": "amorphous Si₇₅Al₁₀La₈Mg₇ oxide", "family": "silicate, aluminate and oxynitride glasses", "design": {"Al": 10, "Mg": 7, "Sr": 0, "La": 8, "Y": 0, "Sc": 0, "Ta": 0, "Ti": 0, "nitrogen": 0}, "nominal_atomic_percent": {"Si": 26.41, "Al": 3.52, "La": 2.82, "Mg": 2.46, "O": 64.79}, "method": "One small cell of this glass, which a learned potential quenched from the melt. r²SCAN in the DFT code relaxed the atoms without spin, in a cell whose volume the potential had set, and HSE06 was run on the result. A gap lies between a cell's highest filled and lowest empty levels at Γ, so tail and defect states count. The formation energy is from the elements' crystals and O₂ and N₂ molecules, with no correction. The quench is many orders of magnitude faster than any real melt's, and the glass has no hydrogen or pores, so a deposited film may be denser or lighter. This composition may crystallise or unmix when it is really melted.", "check_against_measurements": "None of these values has been checked against measurements.", "atoms_in_the_cell": {"Al": 3, "La": 3, "Mg": 2, "O": 53, "Si": 21}, "shows_crystalline_order": false, "formation_energy_ev_per_atom": -2.988, "r2scan_gap_ev": 4.523, "hse06_gap_ev": 5.726, "relaxation": {"converged": true, "steps": 6, "energy_change_ev": -0.112, "largest_force_left_ev_per_angstrom": 0.046}, "structure_from_the_learned_potential": {"cubic_cell_side_angstrom": 10.682, "positions_angstrom": {"Al": [[6.489, 1.499, 2.545], [7.274, 9.637, 6.26], [2.939, 4.273, 8.72]], "La": [[10.457, 9.107, 0.476], [6.485, 9.291, 1.525], [2.419, 6.728, 6.797]], "Mg": [[1.37, 6.361, 10.549], [9.739, 8.089, 4.966]], "O": [[4.359, 8.627, 3.449], [6.096, 6.544, 3.775], [2.443, 10.267, 2.731], [9.891, 6.494, 3.688], [6.758, 3.198, 2.711], [7.072, 5.625, 6.093], [4.27, 8.015, 9.107], [1.979, 0.609, 7.119], [0.703, 3.177, 0.505], [9.973, 8.442, 9.049], [1.894, 8.318, 10.452], [7.304, 1.838, 8.939], [7.756, 0.437, 3.142], [1.482, 5.818, 4.963], [6.48, 8.948, 4.848], [6.437, 6.714, 8.381], [2.162, 2.782, 8.569], [7.392, 3.612, 0.197], [6.75, 8.699, 10.075], [8.225, 3.066, 6.759], [9.369, 1.791, 4.725], [5.081, 4.244, 4.998], [2.892, 4.337, 1.622], [10.37, 10.596, 3.128], [9.085, 6.078, 7.976], [4.709, 6.905, 5.629], [1.881, 5.684, 8.802], [4.327, 9.082, 0.844], [3.696, 4.551, 7.136], [8.312, 7.938, 6.774], [0.544, 4.463, 2.817], [6.691, 1.108, 0.794], [3.375, 2.353, 5.656], [10.502, 6.65, 1.033], [0.394, 1.109, 9.274], [8.644, 8.111, 1.994], [4.11, 4.276, 9.982], [1.795, 2.174, 2.65], [3.642, 10.487, 5.092], [7.236, 0.658, 6.55], [5.619, 2.706, 7.096], [1.337, 0.892, 4.627], [5.532, 5.11, 1.373], [0.177, 7.698, 6.588], [9.161, 1.648, 0.188], [8.157, 5.423, 1.937], [0.721, 0.587, 1.095], [6.104, 9.155, 7.512], [5.059, 0.475, 2.88], [0.063, 2.41, 6.955], [3.437, 6.534, 0.522], [9.996, 4.272, 5.192], [8.909, 9.825, 5.184]], "Si": [[9.081, 0.336, 4.08], [6.97, 4.348, 1.595], [3.511, 8.106, 10.59], [0.102, 1.708, 0.088], [7.092, 2.029, 7.329], [4.072, 5.021, 0.704], [9.752, 7.6, 7.739], [1.207, 0.66, 2.942], [9.26, 6.603, 2.092], [5.781, 5.667, 5.122], [1.141, 1.742, 7.961], [7.61, 2.046, 10.5], [7.621, 6.459, 7.345], [5.902, 8.25, 8.799], [2.579, 0.929, 5.63], [9.591, 2.865, 5.908], [3.876, 10.213, 3.485], [4.44, 3.397, 6.253], [5.381, 7.902, 4.442], [0.214, 5.209, 4.219], [1.509, 3.547, 1.908]]}}, "structure_relaxed_by_dft": {"cubic_cell_side_angstrom": 10.682, "positions_angstrom": {"Al": [[6.503, 1.489, 2.542], [7.252, 9.637, 6.265], [2.978, 4.272, 8.721]], "La": [[10.498, 9.111, 0.486], [6.457, 9.281, 1.438], [2.421, 6.738, 6.818]], "Mg": [[1.357, 6.327, 10.534], [9.681, 8.054, 5.02]], "O": [[4.342, 8.626, 3.452], [6.084, 6.557, 3.769], [2.438, 10.269, 2.729], [9.877, 6.488, 3.698], [6.751, 3.199, 2.697], [7.086, 5.635, 6.059], [4.216, 7.988, 9.071], [1.999, 0.6, 7.126], [0.722, 3.194, 0.516], [9.914, 8.419, 9.09], [1.879, 8.28, 10.416], [7.318, 1.824, 8.938], [7.772, 0.451, 3.164], [1.475, 5.844, 4.972], [6.488, 8.948, 4.835], [6.375, 6.707, 8.342], [2.204, 2.782, 8.556], [7.391, 3.617, 0.185], [6.694, 8.664, 10.041], [8.247, 3.063, 6.784], [9.382, 1.788, 4.755], [5.08, 4.252, 4.988], [2.897, 4.343, 1.625], [10.374, 10.604, 3.143], [9.034, 6.077, 7.994], [4.724, 6.93, 5.648], [1.898, 5.674, 8.779], [4.309, 9.045, 0.812], [3.73, 4.575, 7.138], [8.278, 7.963, 6.816], [0.554, 4.461, 2.836], [6.726, 1.103, 0.79], [3.383, 2.356, 5.681], [10.528, 6.632, 1.052], [0.42, 1.132, 9.28], [8.665, 8.11, 1.961], [4.134, 4.267, 9.992], [1.813, 2.182, 2.673], [3.653, 10.503, 5.082], [7.245, 0.664, 6.546], [5.64, 2.716, 7.091], [1.353, 0.894, 4.634], [5.541, 5.128, 1.375], [0.149, 7.679, 6.629], [9.183, 1.674, 0.177], [8.159, 5.425, 1.92], [0.727, 0.607, 1.105], [6.035, 9.167, 7.483], [5.061, 0.465, 2.87], [0.097, 2.415, 6.959], [3.423, 6.518, 0.502], [10.014, 4.274, 5.213], [8.912, 9.814, 5.183]], "Si": [[9.085, 0.341, 4.1], [6.969, 4.347, 1.58], [3.489, 8.077, 10.563], [0.123, 1.726, 0.091], [7.104, 2.026, 7.336], [4.077, 5.021, 0.7], [9.706, 7.593, 7.775], [1.206, 0.671, 2.949], [9.266, 6.606, 2.079], [5.767, 5.677, 5.116], [1.178, 1.745, 7.966], [7.627, 2.054, 10.496], [7.585, 6.46, 7.346], [5.838, 8.24, 8.752], [2.588, 0.931, 5.641], [9.613, 2.866, 5.932], [3.877, 10.22, 3.476], [4.45, 3.409, 6.259], [5.381, 7.914, 4.446], [0.218, 5.211, 4.232], [1.526, 3.545, 1.922]]}}, "run_times": ["a learned potential's quench at 7 K/ps in LAMMPS, 4 melts to a run, 4 runs (398 to 401 atoms): 4,288 to 4,398 s each on 4 vCPUs (AMD EPYC).", "a learned potential's quench of 6 small cells in LAMMPS (82 atoms): 217 s on 4 vCPUs (AMD EPYC).", "r²SCAN relaxation, 6 runs (77 to 82 atoms): 22 to 125 s each on 16 vCPUs (AMD EPYC, Intel Xeon).", "r²SCAN single point, 6 runs (77 to 82 atoms): 6 to 21 s each on 16 vCPUs (AMD EPYC, Intel Xeon).", "HSE06 single point, 6 runs (77 to 82 atoms): 27 to 77 s each on 16 vCPUs (AMD EPYC, Intel Xeon)."]}